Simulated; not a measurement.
{"series": "On oxides, a metal atom takes 3 Cl and then 2 NMe₃", "what_changes": "the surface", "about": "These values are gathered from the members' own records, and the series may have further members that aren't given here. A pair of members is compared in the methods that have both. The methods disagree on it if two put it in opposite orders, each by more than any stated margin, and it's otherwise too close to tell if one is within that margin. Signs are counted likewise. A percentage is null where the mean size is within the margin. Agreement between methods doesn't show that they're right.", "quantities": [{"quantity": "the energy to take up the last ligand, in eV", "methods_and_checks": ["A model of a step in thermal atomic layer etching. Materials and reagents are varied systematically, so this pair needn't be a known or workable etch. Each value is the energy of its equation's right side less the left, so a large positive one is a very unfavourable step. What isn't in square brackets is a gas. Each gas is the one written molecule, though some would condense or form dimers, as those of Al and Ga do strongly. Plane-wave PAW DFT, with no zero-point terms. Learned potentials proposed the structures, r²SCAN+rVV10 converged them, and any other method is a single point on those. RPBE has no dispersion term, so can put a state that dispersion binds, as it does a large adsorbed molecule, far too high. This sort of step hasn't been checked against measurements on surfaces. With two or more ligands on the atom, one search alone can miss a far lower form. "], "members": [{"member": "bare bixbyite In₂O₃(111)", "note": "No reliable value was found."}, {"member": "bare bixbyite Y₂O₃(111)", "note": "No reliable value was found."}, {"member": "bare α-Al₂O₃(0001)", "note": "[Al with 3 Cl and 1 NMe₃, 3 H] + NMe₃ → [Al with 3 Cl and 2 NMe₃, 3 H]. With 3 Cl and 1 NMe₃, the Al atom has moved 6.3 Å from its site, and is already partly removed. In r²SCAN+rVV10 the first NMe₃'s uptake costs 1.34 eV. So the state with one may be a forced one, or have a lower form, which makes the second's uptake look stronger. With 3 Cl and 2 NMe₃, the Al atom has moved 5.6 Å from its site, and is already partly removed. NMe₃ is trimethylamine. By a learned potential, the surface with 3 Cl and 2 NMe₃ on its Al atom and 3 H on its O atoms is metastable by about 4.6 eV.", "r²SCAN+rVV10": -0.3, "HSE06-D3(BJ)": -0.23, "rev-vdW-DF2": -0.21, "ωB97M-V": -0.33}, {"member": "bare β-Ga₂O₃(010)", "note": "[Ga with 3 Cl and 1 NMe₃, 3 H] + NMe₃ → [Ga with 3 Cl and 2 NMe₃, 3 H]. With 3 Cl and 1 NMe₃, 2 of the surface's own O have changed site. That state's energy includes this, on which the methods can differ much. With 3 Cl and 1 NMe₃, the Ga atom has moved 4.3 Å from its site, and is already partly removed. With 3 Cl and 1 NMe₃, a ligand is mainly bonded to a neighbouring Ga atom. With 3 Cl and 2 NMe₃, 1 of the surface's own O has changed site. That state's energy includes this, on which the methods can differ much. With 3 Cl and 2 NMe₃, the Ga atom has moved 3.2 Å from its site, and is already partly removed. With 3 Cl and 2 NMe₃, a ligand is mainly bonded to a neighbouring Ga atom. NMe₃ is trimethylamine. By a learned potential, the surface with 3 Cl and 2 NMe₃ on its Ga atom and 3 H on its O atoms is metastable by about 1.4 eV. The whole face can rebuild to a lower form.", "r²SCAN+rVV10": -0.2, "HSE06-D3(BJ)": -0.17, "rev-vdW-DF2": -0.16, "RPBE": 1.18, "ωB97M-V": -0.29}]}, {"quantity": "the energy for the atom to leave with its ligands, in eV", "methods_and_checks": ["A model of a step in thermal atomic layer etching. Materials and reagents are varied systematically, so this pair needn't be a known or workable etch. Each value is the energy of its equation's right side less the left, so a large positive one is a very unfavourable step. What isn't in square brackets is a gas. Each gas is the one written molecule, though some would condense or form dimers, as those of Al and Ga do strongly. Plane-wave PAW DFT, with no zero-point terms. Learned potentials proposed the structures, r²SCAN+rVV10 converged them, and any other method is a single point on those. RPBE has no dispersion term, so can put a state that dispersion binds, as it does a large adsorbed molecule, far too high. This sort of step hasn't been checked against measurements on surfaces. With two or more ligands on the atom, one search alone can miss a far lower form. "], "members": [{"member": "bare bixbyite In₂O₃(111)", "note": "[In with 3 Cl and 2 NMe₃, 3 H] → [vacancy, 3 H] + InCl₃(NMe₃)₂. With 3 Cl and 2 NMe₃, the In atom has moved 6.0 Å from its site, and is already partly removed. By a learned potential, the surface with 3 Cl and 2 NMe₃ on its In atom and 3 H on its O atoms is metastable by about 1.3 eV.", "r²SCAN+rVV10": 1.81, "HSE06-D3(BJ)": 1.93, "rev-vdW-DF2": 1.43, "RPBE": -0.07, "ωB97M-V": 1.9}, {"member": "bare bixbyite Y₂O₃(111)", "note": "No reliable value was found."}, {"member": "bare α-Al₂O₃(0001)", "note": "[Al with 3 Cl and 2 NMe₃, 3 H] → [vacancy, 3 H] + AlCl₃(NMe₃)₂. With 3 Cl and 2 NMe₃, the Al atom has moved 5.6 Å from its site, and is already partly removed. By a learned potential, the surface with 3 Cl and 2 NMe₃ on its Al atom and 3 H on its O atoms is metastable by about 4.6 eV.", "r²SCAN+rVV10": 1.89, "HSE06-D3(BJ)": 2.14, "rev-vdW-DF2": 1.65, "RPBE": 0.25, "ωB97M-V": 1.93}, {"member": "bare β-Ga₂O₃(010)", "note": "[Ga with 3 Cl and 2 NMe₃, 3 H] → [vacancy, 3 H] + GaCl₃(NMe₃)₂. With 3 Cl and 2 NMe₃, 1 of the surface's own O has changed site. That state's energy includes this, on which the methods can differ much. With 3 Cl and 2 NMe₃, the Ga atom has moved 3.2 Å from its site, and is already partly removed. With 3 Cl and 2 NMe₃, a ligand is mainly bonded to a neighbouring Ga atom. Around the vacancy, 1 of the surface's own O has changed site. That state's energy includes this, on which the methods can differ much. By a learned potential, the surface with 3 Cl and 2 NMe₃ on its Ga atom and 3 H on its O atoms is metastable by about 1.4 eV. The whole face can rebuild to a lower form.", "r²SCAN+rVV10": 2.45, "HSE06-D3(BJ)": 2.49, "rev-vdW-DF2": 1.95, "RPBE": -0.52, "ωB97M-V": 2.49}], "agreement": {"margin": 0.03, "all methods but RPBE": {"on_each_member's_sign": {"agree": 3, "disagree": 0}, "on_each_pair's_order": {"agree": 2, "disagree": 0, "too_close_to_tell": 1}}, "all methods": {"on_each_member's_sign": {"agree": 1, "disagree": 2}, "on_each_pair's_order": {"agree": 0, "disagree": 2, "too_close_to_tell": 1}}, "HSE06-D3(BJ) against r²SCAN+rVV10": {"on_each_member's_sign": {"agree": 3, "disagree": 0}, "on_each_pair's_order": {"agree": 3, "disagree": 0}, "mean_difference": 0.137, "mean_absolute_difference_as_percent_of_the_mean_size": 6.7, "mean_absolute_difference_in_changes_between_members_as_percent_of_their_mean_size": 32.8}, "rev-vdW-DF2 against r²SCAN+rVV10": {"on_each_member's_sign": {"agree": 3, "disagree": 0}, "on_each_pair's_order": {"agree": 3, "disagree": 0}, "mean_difference": -0.373, "mean_absolute_difference_as_percent_of_the_mean_size": 18.2, "mean_absolute_difference_in_changes_between_members_as_percent_of_their_mean_size": 40.6}, "ωB97M-V against r²SCAN+rVV10": {"on_each_member's_sign": {"agree": 3, "disagree": 0}, "on_each_pair's_order": {"agree": 2, "disagree": 0, "too_close_to_tell": 1}, "mean_difference": 0.0567, "mean_absolute_difference_as_percent_of_the_mean_size": 2.8, "mean_absolute_difference_in_changes_between_members_as_percent_of_their_mean_size": 7.8}, "RPBE against r²SCAN+rVV10": {"on_each_member's_sign": {"agree": 1, "disagree": 2}, "on_each_pair's_order": {"agree": 1, "disagree": 2}, "mean_difference": -2.16, "mean_absolute_difference_as_percent_of_the_mean_size": 105.5, "mean_absolute_difference_in_changes_between_members_as_percent_of_their_mean_size": 207.8}}}, {"quantity": "the energy of the whole removal from this site, in eV", "methods_and_checks": ["A model of a step in thermal atomic layer etching. Materials and reagents are varied systematically, so this pair needn't be a known or workable etch. Each value is the energy of its equation's right side less the left, so a large positive one is a very unfavourable step. What isn't in square brackets is a gas. Each gas is the one written molecule, though some would condense or form dimers, as those of Al and Ga do strongly. Plane-wave PAW DFT, with no zero-point terms. Learned potentials proposed the structures, r²SCAN+rVV10 converged them, and any other method is a single point on those. RPBE has no dispersion term, so can put a state that dispersion binds, as it does a large adsorbed molecule, far too high. This sort of step hasn't been checked against measurements on surfaces. With two or more ligands on the atom, one search alone can miss a far lower form. "], "members": [{"member": "bare bixbyite In₂O₃(111)", "note": "[surface] + 3 HCl + 2 NMe₃ → [vacancy, 3 H] + InCl₃(NMe₃)₂.", "r²SCAN+rVV10": -4.05, "HSE06-D3(BJ)": -3.99, "rev-vdW-DF2": -3.68, "RPBE": -2.86, "ωB97M-V": -4.05}, {"member": "bare bixbyite Y₂O₃(111)", "note": "[surface] + 3 HCl + 2 NMe₃ → [vacancy, 3 H] + YCl₃(NMe₃)₂. Its own record lists a doubt.", "r²SCAN+rVV10": -3.28, "HSE06-D3(BJ)": -3.19, "rev-vdW-DF2": -2.94, "RPBE": -2.56, "ωB97M-V": -3.22}, {"member": "bare α-Al₂O₃(0001)", "note": "[surface] + 3 HCl + 2 NMe₃ → [vacancy, 3 H] + AlCl₃(NMe₃)₂.", "r²SCAN+rVV10": -4.11, "HSE06-D3(BJ)": -3.82, "rev-vdW-DF2": -3.66, "RPBE": -2.56, "ωB97M-V": -4.01}, {"member": "bare β-Ga₂O₃(010)", "note": "[surface] + 3 HCl + 2 NMe₃ → [vacancy, 3 H] + GaCl₃(NMe₃)₂. Around the vacancy, 1 of the surface's own O has changed site. That state's energy includes this, on which the methods can differ much. The whole face can rebuild to a lower form.", "r²SCAN+rVV10": -6.38, "HSE06-D3(BJ)": -6.26, "rev-vdW-DF2": -5.88, "RPBE": -4.94, "ωB97M-V": -6.33}], "agreement": {"margin": 0.03, "all methods but RPBE": {"on_each_member's_sign": {"agree": 4, "disagree": 0}, "on_each_pair's_order": {"agree": 5, "disagree": 1}}, "all methods": {"on_each_member's_sign": {"agree": 4, "disagree": 0}, "on_each_pair's_order": {"agree": 4, "disagree": 1, "too_close_to_tell": 1}}, "HSE06-D3(BJ) against r²SCAN+rVV10": {"on_each_member's_sign": {"agree": 4, "disagree": 0}, "on_each_pair's_order": {"agree": 5, "disagree": 1}, "mean_difference": 0.14, "mean_absolute_difference_as_percent_of_the_mean_size": 3.1, "mean_absolute_difference_in_changes_between_members_as_percent_of_their_mean_size": 7.7}, "rev-vdW-DF2 against r²SCAN+rVV10": {"on_each_member's_sign": {"agree": 4, "disagree": 0}, "on_each_pair's_order": {"agree": 5, "disagree": 0, "too_close_to_tell": 1}, "mean_difference": 0.415, "mean_absolute_difference_as_percent_of_the_mean_size": 9.3, "mean_absolute_difference_in_changes_between_members_as_percent_of_their_mean_size": 6.0}, "ωB97M-V against r²SCAN+rVV10": {"on_each_member's_sign": {"agree": 4, "disagree": 0}, "on_each_pair's_order": {"agree": 5, "disagree": 1}, "mean_difference": 0.0525, "mean_absolute_difference_as_percent_of_the_mean_size": 1.2, "mean_absolute_difference_in_changes_between_members_as_percent_of_their_mean_size": 3.3}, "RPBE against r²SCAN+rVV10": {"on_each_member's_sign": {"agree": 4, "disagree": 0}, "on_each_pair's_order": {"agree": 4, "disagree": 1, "too_close_to_tell": 1}, "mean_difference": 1.22, "mean_absolute_difference_as_percent_of_the_mean_size": 27.5, "mean_absolute_difference_in_changes_between_members_as_percent_of_their_mean_size": 29.3}}}, {"quantity": "the energy of the whole removal from the bulk crystal, in eV", "methods_and_checks": ["A model of a step in thermal atomic layer etching. Materials and reagents are varied systematically, so this pair needn't be a known or workable etch. Each value is the energy of its equation's right side less the left, so a large positive one is a very unfavourable step. What isn't in square brackets is a gas. Each gas is the one written molecule, though some would condense or form dimers, as those of Al and Ga do strongly. Plane-wave PAW DFT, with no zero-point terms. Learned potentials proposed the structures, r²SCAN+rVV10 converged them, and any other method is a single point on those. RPBE has no dispersion term, so can put a state that dispersion binds, as it does a large adsorbed molecule, far too high. This sort of step hasn't been checked against measurements on surfaces. With two or more ligands on the atom, one search alone can miss a far lower form. "], "members": [{"member": "bare bixbyite In₂O₃(111)", "note": "[In's share of the crystal] + 3 HCl + 2 NMe₃ → InCl₃(NMe₃)₂ + 1.5 H₂O. It doesn't depend on the face.", "r²SCAN+rVV10": -2.82, "HSE06-D3(BJ)": -2.85, "rev-vdW-DF2": -2.76, "RPBE": -2.54, "ωB97M-V": -2.87}, {"member": "bare bixbyite Y₂O₃(111)", "note": "[Y's share of the crystal] + 3 HCl + 2 NMe₃ → YCl₃(NMe₃)₂ + 1.5 H₂O. It doesn't depend on the face. Its own record lists a doubt.", "r²SCAN+rVV10": -1.87, "HSE06-D3(BJ)": -1.79, "rev-vdW-DF2": -1.7, "RPBE": -1.68, "ωB97M-V": -1.84}, {"member": "bare α-Al₂O₃(0001)", "note": "[Al's share of the crystal] + 3 HCl + 2 NMe₃ → AlCl₃(NMe₃)₂ + 1.5 H₂O. It doesn't depend on the face.", "r²SCAN+rVV10": -1.18, "HSE06-D3(BJ)": -1.05, "rev-vdW-DF2": -1.09, "RPBE": -0.85, "ωB97M-V": -1.17}, {"member": "bare β-Ga₂O₃(010)", "note": "[Ga's share of the crystal] + 3 HCl + 2 NMe₃ → GaCl₃(NMe₃)₂ + 1.5 H₂O. It doesn't depend on the face.", "r²SCAN+rVV10": -2.4, "HSE06-D3(BJ)": -2.38, "rev-vdW-DF2": -2.36, "RPBE": -2.02, "ωB97M-V": -2.39}], "agreement": {"margin": 0.03, "all methods but RPBE": {"on_each_member's_sign": {"agree": 4, "disagree": 0}, "on_each_pair's_order": {"agree": 6, "disagree": 0}}, "all methods": {"on_each_member's_sign": {"agree": 4, "disagree": 0}, "on_each_pair's_order": {"agree": 6, "disagree": 0}}, "HSE06-D3(BJ) against r²SCAN+rVV10": {"on_each_member's_sign": {"agree": 4, "disagree": 0}, "on_each_pair's_order": {"agree": 6, "disagree": 0}, "mean_difference": 0.05, "mean_absolute_difference_as_percent_of_the_mean_size": 3.1, "mean_absolute_difference_in_changes_between_members_as_percent_of_their_mean_size": 9.9}, "rev-vdW-DF2 against r²SCAN+rVV10": {"on_each_member's_sign": {"agree": 4, "disagree": 0}, "on_each_pair's_order": {"agree": 6, "disagree": 0}, "mean_difference": 0.09, "mean_absolute_difference_as_percent_of_the_mean_size": 4.4, "mean_absolute_difference_in_changes_between_members_as_percent_of_their_mean_size": 7.7}, "ωB97M-V against r²SCAN+rVV10": {"on_each_member's_sign": {"agree": 4, "disagree": 0}, "on_each_pair's_order": {"agree": 6, "disagree": 0}, "mean_difference": 0.0, "mean_absolute_difference_as_percent_of_the_mean_size": 1.2, "mean_absolute_difference_in_changes_between_members_as_percent_of_their_mean_size": 4.4}, "RPBE against r²SCAN+rVV10": {"on_each_member's_sign": {"agree": 4, "disagree": 0}, "on_each_pair's_order": {"agree": 6, "disagree": 0}, "mean_difference": 0.295, "mean_absolute_difference_as_percent_of_the_mean_size": 14.3, "mean_absolute_difference_in_changes_between_members_as_percent_of_their_mean_size": 11.4}}}]}